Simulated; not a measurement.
{"formula": "FrAuGa", "space_group": "Cmce", "property": "Bader charges", "method": {"name": "r²SCAN, with Bader's analysis of the density", "program": "our DFT code", "known_error": "In our tests on over 100 crystals, our DFT code's and VASP's mean charges of an element differed by 0.01 e in the median, and by about 0.3 e at most, in perchlorates, where our DFT code's match a calculation with all the electrons."}, "notes": ["A Bader charge is not an oxidation state: in a salt it's usually smaller, and in an alloy it also counts how the atoms share the space.", "Our own script averages the atoms' charges, and gives any maximum of the density on a bond between two like atoms of a non-metal or metalloid to those atoms.", "Electrons between the atoms, as in an electride, count as an atom's unless the density has a maximum there.", "The values leave out spin–orbit coupling.", "The remaining notes are on the crystal's structure and ground state.", "Nearly all the compounds of Fr from which the hull is built are copies of like elements' compounds, so a missing competing phase is likelier than usual."], "caution": "The crystal's structure or ground state is in some doubt; see the notes after the results.", "structure": {"cell": {"a": 12.272, "b": 8.457, "c": 8.446}, "sites": [["Fr", "8d", 0.1806, 0, 0], ["Au", "8f", 0, 0.1887, 0.3118], ["Ga", "8f", 0, 0.1038, 0.6043]], "relaxed_in": "r²SCAN", "starting_structure": "a guess, made by putting other elements into another crystal's structure, with its cell estimated from like compounds, by learned potentials and a fit to DFT's volumes"}, "values": {"mean_charges_e": {"Fr": 0.72, "Au": -0.91, "Ga": 0.19}, "mean_basin_volumes_Å3": {"Fr": 47.2, "Au": 38.1, "Ga": 24.2}}, "ground_state": {"method": "r²SCAN", "program": "our DFT code", "energy_above_hull_meV_per_atom": 0, "magnetic_order": "none"}, "notes_on_the_results": {"notes": ["The remaining notes are on the crystal's structure and ground state.", "The ground state's bands, in r²SCAN, touch or overlap only slightly, and that functional can close a real gap."]}, "run_times": {"this_property": ["Our DFT code, r²SCAN single point with Bader charges (12 atoms, 192 k-points): 34 s on 16 vCPUs (Intel Xeon)."]}}